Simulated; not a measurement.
{"property": "how strain changes a point defect's energies", "host": "germanium", "formula": "Ge", "defect": "Bi on a site of Ge paired with S on a site of Ge", "symbol": "Bi_Ge–S_Ge", "method": "Plane-wave PAW DFT, in a supercell of 256 sites with one k-point away from Γ, Gaussian smearing of 0.01 eV and no symmetry, at 0 K and without vibrations, dispersion or spin–orbit coupling. Each charge starts from its own lowest site, structure and spin, which a search of many sites, rebonded shapes and random moves had found in r²SCAN and HSE06, without strain and with an older build. Other low shapes or spins were tried again here, and any that came lower was taken. HSE06 relaxed the atoms to 0.005 eV/Å without strain, and to 0.01 at each strain of the series. DD-r²SCAN and r²SCAN each moved the atoms again, without strain. Each method has its own lattice and elastic constants, and its cutoff's middle is 390 eV in HSE06, 450 eV in DD-r²SCAN and 450 eV in r²SCAN. DD-r²SCAN is a dielectric-dependent global hybrid on r²SCAN, whose 5.8% of exact exchange is the inverse of r²SCAN's optical permittivity. Each relaxed cell was searched for lower electronic states. A strained one starts from the unstrained structure and magnetic order, so another form may come lower under strain. Dipoles come from the stress less the perfect supercell's, averaged over the defect's own symmetry. Charged formation energies have Kumagai and Oba's correction, with r²SCAN's static permittivity and its slope in the strain. Their dipoles take the band edge's own slope, in place of the program's estimated offset.", "known_error": "Against measurements, and as a share of their mean size, HSE06 missed the volumes of 12 dopants in Si, Ge, GaAs and diamond by 20% on average, the pressure shifts of 16 levels in Si, Ge, GaAs and InP by 19%, and the traceless dipoles of 6 defects in Si and diamond by 26%, with every clear sign right. Most of those levels' shifts are largely the band's own. No other host was checked, and so no oxide or nitride.", "definitions": "Strain and stress are positive in tension. The conventional cell's a lies along x and its b in the plane of x and y, and tensors are listed as xx, yy, zz, yz, xz and xy. The elastic dipole is minus the formation energy's slope in the strain, with the atoms' chemical potentials fixed. The relaxation volume is that energy's slope in the pressure, where 1 Å³ is 6.24 meV/GPa. It's the crystal's change of volume at a fixed number of sites. An atom's listed neighbours are only its nearest, and may leave out bonds that are over about a tenth longer. A charged defect's values depend on where its electrons go, and have the Fermi level tied to the valence band's top unless they name the conduction band. Where a strain splits either edge, dipoles and slopes take its mean, while the series takes the highest valence state and the lowest conduction one. Germanium's gap and conduction edge are taken at L, as in the real crystal, though a method can put Γ lower. Under biaxial strain the crystal is a film on the named plane with a free face, and under uniaxial stress a bar along the named direction with free sides, both by linear elasticity. Slopes are for the printed orientation under each equivalent plane or direction. The series takes at each sign the one that lowers the energy most, as if the defect could turn. Each charge is oriented and turned by itself, so the difference of two charges' printed slopes needn't be a level's.", "notes": ["In this host relaxation volumes, and the slopes that follow from them, depend on the supercell's size. In r²SCAN a larger supercell changed 9 of 13 tested states' relaxation volumes in this host by 12 to 36%."], "host_crystal": {"space_group": "Fd-3m", "a_b_c_Å": {"HSE06": [5.686, 5.686, 5.686], "DD-r²SCAN": [5.667, 5.667, 5.667], "r²SCAN": [5.676, 5.676, 5.676]}, "volume_per_atom_Å3": {"HSE06": 22.98, "DD-r²SCAN": 22.75, "r²SCAN": 22.86}, "bulk_modulus_GPa": {"HSE06": 72, "DD-r²SCAN": 74, "r²SCAN": 72}, "elastic_constants_in_HSE06_GPa": {"C11": 128, "C12": 44, "C44": 68}, "band_gap_eV": {"HSE06": 0.74, "DD-r²SCAN": 0.67, "r²SCAN": 0.43}, "gap_under_pressure_meV_per_GPa": {"HSE06": 50.6, "DD-r²SCAN": 48.3, "r²SCAN": 46.5}, "dipole_to_add_per_unit_charge_for_the_conduction_band_in_HSE06_eV": [3.7, 3.7, 3.7, 0.0, 0.0, 0.0]}, "states": [{"charge": 1, "net_spin_μB": 0, "structure_in_HSE06": {"point_group_within_0.04_Å": "3m", "in_words": "One Bi has 3 Ge at 2.70 Å, and lies 0.31 Å from a site of Ge, which in the perfect crystal has 4 neighbours at a mean 2.46 Å. One S has 3 Ge at 2.40 Å, and lies 1.10 Å from a site of Ge, which in the perfect crystal has 4 neighbours at a mean 2.46 Å.", "nearest_atoms_Å": ["Bi -0.94 0.94 -0.94", "S 0.94 -0.94 0.94", "Ge 1.83 -1.83 -1.11", "Ge -1.11 -1.83 1.83", "Ge 1.83 1.11 1.83", "Ge -2.63 2.63 0.31", "Ge -2.63 -0.31 -2.63", "Ge 0.31 2.63 -2.63"]}, "Bader_charges_and_volumes_in_HSE06": "Bi +0.14 e and 34.0 Å³; S -0.89 e and 24.6 Å³", "elastic_dipole_eV": {"HSE06": [6.7, 6.7, 6.7, -3.6, 3.6, -3.6], "DD-r²SCAN": [7.3, 7.3, 7.3, -3.6, 3.6, -3.6], "r²SCAN": [7.3, 7.3, 7.3, -3.5, 3.5, -3.5]}, "relaxation_volume_Å3": {"HSE06": 14.8, "DD-r²SCAN": 15.9, "r²SCAN": 16.3}, "relaxation_volume_with_the_Fermi_level_at_the_conduction_band_Å3": {"HSE06": 22.9, "DD-r²SCAN": 23.7, "r²SCAN": 23.8}, "slopes_of_the_formation_energy": {"meV_per_%_of_biaxial_strain": {"(0 0 1), (0 1 0), (1 0 0)": {"HSE06": -87, "DD-r²SCAN": -96, "r²SCAN": -95}}, "meV_per_%_of_strain_under_uniaxial_stress": {"[1 1 0], [1 0 -1], [0 1 1]": {"HSE06": -6, "DD-r²SCAN": -10, "r²SCAN": -11}, "[1 -1 0], [1 0 1], [0 1 -1]": {"HSE06": -79, "DD-r²SCAN": -84, "r²SCAN": -82}}}}, {"charge": -1, "net_spin_μB": 0, "structure_in_HSE06": {"point_group_within_0.04_Å": "m", "in_words": "One Bi has 3 Ge at 2.72 to 2.78 Å and 1 Ge at 3.24 Å, and lies 0.54 Å from a site of Ge, which in the perfect crystal has 4 neighbours at a mean 2.46 Å. One S lies between the sites, with 2 Ge at 2.27 Å. A site of Ge, which in the perfect crystal has 4 neighbours at a mean 2.46 Å, is empty, with 1 Bi at 1.93 Å, 1 Ge at 2.26 Å and 2 Ge at 2.69 Å from its middle. The host's other largest moves are Ge by 0.30 Å.", "nearest_atoms_Å": ["Bi -0.88 -1.20 0.88", "S 0.69 1.20 -0.69", "Ge 1.40 -1.48 -1.40", "Ge -1.30 1.68 -1.67", "Ge 1.67 1.68 1.30", "Ge 0.23 -2.93 2.66", "Ge -2.66 -2.93 -0.23", "Ge -2.66 -0.02 2.66"]}, "Bader_charges_and_volumes_in_HSE06": "Bi +0.28 e and 31.9 Å³; S -0.92 e and 23.7 Å³", "elastic_dipole_eV": {"HSE06": [3.8, 12.6, 3.8, 1.9, -1.8, -1.9], "DD-r²SCAN": [4.5, 13.5, 4.5, 1.9, -1.9, -1.9], "r²SCAN": [4.8, 13.6, 4.8, 1.9, -1.8, -1.9]}, "relaxation_volume_Å3": {"HSE06": 14.9, "DD-r²SCAN": 16.3, "r²SCAN": 17.2}, "relaxation_volume_with_the_Fermi_level_at_the_conduction_band_Å3": {"HSE06": 6.8, "DD-r²SCAN": 8.6, "r²SCAN": 9.7}, "slopes_of_the_formation_energy": {"meV_per_%_of_biaxial_strain": {"(0 0 1), (1 0 0)": {"HSE06": -137, "DD-r²SCAN": -149, "r²SCAN": -150}, "(0 1 0)": {"HSE06": 11, "DD-r²SCAN": 4, "r²SCAN": -1}}, "meV_per_%_of_strain_under_uniaxial_stress": {"[1 1 0], [0 1 -1]": {"HSE06": -48, "DD-r²SCAN": -54, "r²SCAN": -54}, "[1 -1 0], [0 1 1]": {"HSE06": -86, "DD-r²SCAN": -92, "r²SCAN": -93}, "[1 0 -1]": {"HSE06": -13, "DD-r²SCAN": -17, "r²SCAN": -18}, "[1 0 1]": {"HSE06": 24, "DD-r²SCAN": 21, "r²SCAN": 18}}}}], "levels": [{"transition": "(+1/-1)", "notes": ["In r²SCAN it lies outside the gap."], "above_the_valence_band_eV": {"HSE06": 0.68, "DD-r²SCAN": 0.6, "r²SCAN": 0.46}, "growth_of_its_distance_from_the_valence_band_meV_per_GPa": {"HSE06": 0, "DD-r²SCAN": 1, "r²SCAN": 3}, "growth_of_its_distance_from_the_conduction_band_meV_per_GPa": {"HSE06": 50, "DD-r²SCAN": 47, "r²SCAN": 44}}], "agreement_of_the_methods": "Each of the defect's volumes and slopes has 3 methods. Of the 14 that aren't close to zero, they differ on the sign of 1 (the biaxial slope for the charge -1 on (0 1 0)), and their range is a median 12% of the largest size. They agree on the order of the charges' volumes.", "series_in_HSE06": {"hydrostatic_pressure": {"volume_change_%": [-1.5, 0.0, 1.5], "pressure_GPa": [1.13, 0.0, -1.04], "band_gap_eV": [0.796, 0.74, 0.686], "charge_+1": {"change_in_formation_energy_meV": [99, 0, -100], "the_same_at_the_conduction_band_meV": [155, 0, -154], "mean_distance_from_Bi_to_its_3_nearest_Ge_Å": [2.687, 2.697, 2.706], "mean_distance_from_S_to_its_3_nearest_Ge_Å": [2.394, 2.405, 2.416]}, "charge_-1": {"change_in_formation_energy_meV": [99, 0, -104], "mean_distance_from_Bi_to_its_3_nearest_Ge_Å": [2.732, 2.74, 2.748], "mean_distance_from_S_to_its_2_nearest_Ge_Å": [2.266, 2.272, 2.279]}, "(+1/-1)_above_the_valence_band_eV": [0.679, 0.679, 0.677]}, "biaxial_strain_on_(0 0 1)_unless_another_is_named": {"strain_%": [-2.0, -1.0, 0.0, 1.0, 2.0], "stress_GPa": [-3.05, -1.47, 0.0, 1.36, 2.62], "volume_change_per_unit_strain": 1.3, "band_gap_eV": [0.715, 0.735, 0.74, 0.598, 0.45], "rise_of_the_valence_top_beyond_its_mean_slope_meV": [101, 48, 0, 91, 179], "what_spin–orbit_coupling_would_add_to_that_rise_meV": [1, 0, 0, -35, -54], "charge_+1": {"change_in_formation_energy_meV": [245, 128, 0, -2, -20], "the_same_at_the_conduction_band_meV": [220, 122, 0, -145, -310], "mean_distance_from_Bi_to_its_3_nearest_Ge_Å": [2.681, 2.689, 2.697, 2.705, 2.714], "mean_distance_from_S_to_its_3_nearest_Ge_Å": [2.387, 2.396, 2.405, 2.415, 2.425]}, "charge_-1": {"plane": ["(0 1 0)", "(0 1 0)", null, "(0 0 1)", "(0 0 1)"], "change_in_formation_energy_meV": [-164, -69, 0, -239, -498], "mean_distance_from_Bi_to_its_3_nearest_Ge_Å": [2.729, 2.735, 2.74, 2.747, 2.754], "mean_distance_from_S_to_its_2_nearest_Ge_Å": [2.256, 2.264, 2.272, 2.277, 2.284]}, "(+1/-1)_above_the_valence_band_eV": [0.474, 0.58, 0.679, 0.561, 0.44]}, "uniaxial_stress_along_[1 1 0]_unless_another_is_named": {"strain_%": [-1.0, 0.0, 1.0], "stress_GPa": [-1.42, 0.0, 1.35], "volume_change_per_unit_strain": 0.64, "band_gap_eV": [0.639, 0.74, 0.616], "rise_of_the_valence_top_beyond_its_mean_slope_meV": [68, 0, 44], "what_spin–orbit_coupling_would_add_to_that_rise_meV": [-27, 0, -12], "charge_+1": {"direction": ["[1 1 0]", null, "[1 -1 0]"], "change_in_formation_energy_meV": [70, 0, -39], "the_same_at_the_conduction_band_meV": [-31, 0, -164], "mean_distance_from_Bi_to_its_3_nearest_Ge_Å": [2.691, 2.697, 2.699], "mean_distance_from_S_to_its_3_nearest_Ge_Å": [2.397, 2.405, 2.406]}, "charge_-1": {"direction": ["[1 0 1]", null, "[1 -1 0]"], "change_in_formation_energy_meV": [-99, 0, -140], "mean_distance_from_Bi_to_its_3_nearest_Ge_Å": [2.736, 2.74, 2.747], "mean_distance_from_S_to_its_2_nearest_Ge_Å": [2.264, 2.272, 2.276]}, "(+1/-1)_above_the_valence_band_eV": [0.594, 0.679, 0.629], "notes": ["At +1%, (+1/-1) lies in the conduction band, so the charge -1 isn't stable in the gap there, though the supercell holds it."]}}, "run_times": ["r²SCAN relaxation and search for lower states of the perfect supercell, in the DFT code (256 atoms): 252 s on 32 vCPUs (AMD EPYC).", "r²SCAN relaxation, in the DFT code, 5 runs (256 atoms): 362 to 706 s each on 16 vCPUs (AMD EPYC 9755, Intel Xeon 6975P-C, Intel Xeon Platinum 8488C).", "HSE06 relaxation and search for lower states of the perfect supercell, in the DFT code (256 atoms): 84 s on one H200.", "HSE06 relaxation and search for lower states, in the DFT code, 2 runs (256 atoms): 92 to 96 s each on one H100.", "HSE06 relaxations and searches for lower states under strain of the perfect supercell, in the DFT code, 6 runs (256 atoms): 146 to 286 s each on one H200.", "HSE06 relaxations and searches for lower states under strain, in the DFT code, 2 runs (256 atoms): 681 to 797 s each on one H100.", "HSE06 relaxation, in the DFT code, 2 runs (256 atoms): 28 to 29 s each on one H100.", "DD-r²SCAN relaxation and search for lower states of the perfect supercell, in the DFT code (256 atoms): 108 s on one H200.", "DD-r²SCAN relaxation and search for lower states, in the DFT code, 2 runs (256 atoms): 120 s each on one H100.", "r²SCAN relaxation and search for lower states, in the DFT code, 2 runs (256 atoms): 484 to 727 s each on 32 vCPUs (AMD EPYC 9755, Intel Xeon 6975P-C)."]}